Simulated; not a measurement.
{"material": "P6₃/mmc CuS(0001) on P-4m2 InGaAs₂(100) [zincblende (110)]", "family": "metals on semiconductors and insulators", "design": {"substrate": "InGaAs2", "film": "CuS", "fit": 1}, "method": "One abrupt interface between two stoichiometric slabs in vacuum, at 0 K, with the film strained to the substrate. Indices are on the axes of each space group's standard setting. Each crystal was relaxed beforehand in r²SCAN+rVV10 in VASP. The learned potential PET-MAD ranked its faces and endings, and with D3 chose the arrangement, and but for magnetic metals and some other magnets set the film's thinning and inner displacements and each slab's far face, which DFT holds as they are. r²SCAN+rVV10 in our DFT code (PAW, 480 eV, dipole correction) relaxed up to 6 Å on each side of the interface, and the same atoms of each slab alone, for up to three pairs of endings. The values are those of the pair whose joined cell has the lowest energy in that DFT, once their unlike far faces are allowed for. The joined cells have the same atoms, and what one far face costs more than another is taken from single points of the same method, on slabs as wide as one repeat of the ending, which have those far faces, as the potential relaxed them, under the same top. A pair whose interface has other shares of the elements can't be compared in that way. It is placed by its work of separation less the cost of its two cuts, which is the potential's with the bare slabs' gain in DFT taken off, against a pair that differs from it in nothing else, and where two do, against the one that puts it further forward. Band edges are those of the unstrained bulk crystals in HSE06, plus any spin–orbit shift, lined up by the atoms' potentials in each slab's middle, and followed to the interface along any field there. The spin–orbit shifts of InGaAs₂ are from r²SCAN in VASP.", "check_against_measurements": {"summary": "The barriers were compared with published measurements on 249 pairs, whatever face was measured and with a pair's two barriers related by its measured gap, and were 0.45 eV off for electrons and 0.53 for holes (root mean square), with the largest misses on wide gaps. Their differences between two substrates under one metal beat predicting none, though for electrons only narrowly without the gaps of over 5 eV, but those between two metals on one substrate didn't: they were 0.44 eV off against 0.38, though 70% of those measured at 0.2 eV or more had the right sign. The works were compared with those of 62 pairs, mostly from liquid drops on ceramics or glass and then raised by 28% (the median by which the solid metals' calculated surface energies exceed their liquids' measured surface tensions), and were 0.76 J/m² too high on average, most of all on nitrides, SiC and diamond, and their differences were worse than predicting none (1.04 against 0.54 J/m²). The dipole is unchecked. Where two metals' barriers were calculated to differ by 0.65 eV or more, the measured difference was typically a third of that, so a ranking of metals is the calculation's, and may not hold in real contacts. The 25 electron barriers that were calculated at 0.6 eV or less, with 1.5 eV or more for holes, were 0.5 eV too low on average. About a fifth of the library was added after this comparison: most of its magnets, ordered alloys and semimetals, every crystal of over 24 atoms, and those with Pr, Nd or a noble gas. Eleven electron barriers with those metals, seven of them Cr's, were then 0.77 eV off, or 0.43 without Cr on BN, which was 2.2 eV too low. Three more were stopped unfinished.", "properties": {"electron barrier": {"bar": "missed, with an error in a change of substrate of 0.63 eV, against a bar of 0.40 and 1.31 for predicting no change", "least_change_taken_as_resolved": "0.65 eV"}, "hole barrier": {"bar": "missed, with an error in a change of substrate of 0.80 eV, against a bar of 0.40 and 1.71 for predicting no change", "least_change_taken_as_resolved": "0.8 eV"}}, "failed": {"a barrier's change between two metals on one substrate": "an error of 0.44 eV, against a bar of 0.40 and 0.38 for predicting no change", "work of separation": "an error in a change of 1.04 J/m², against a bar of 0.45 and 0.54 for predicting no change"}}, "known_limit": "Against measurements of liquid metals on crystals with a gap, this method's works of separation did worse than predicting no change. They are those of ideal, clean faces, and can be many times the measured ones, above all on diamond, SiC and nitrides.", "warnings": ["Under this face, InGaAs₂'s ordered cell has planes with unlike shares of In and Ga, where a random alloy's are alike. So its bare levels and the values belong to this ordering and ending, and needn't be the alloy's.", "InGaAs₂ is a small ordered cell, which stands for a crystal whose mixed atoms are usually disordered. Its gap and band edges may differ from a random one's by a few tenths of an eV.", "Nothing tests how far the two crystals would react in time, or whether this interface could be grown. Other faces, endings or oxygen contents can give very different values."], "caution": "Some of these results are doubtful; see the notes after them.", "substrate": {"formula": "InGaAs2", "space_group": "P-4m2", "lattice_lengths_A": [4.129, 4.129, 5.929], "face": "(100)", "cells_in_the_ending": 1, "outer_planes_before_relaxing": "InAs, GaAs at 2.1 Å", "on_the_relaxed_bare_face": "each element's outermost atom lies at a depth of 0.0 Å for As, 0.6 Å for In and 2.2 Å for Ga", "hse06_gap_eV": 0.56, "r2scan_rvv10_gap_without_spin_orbit_coupling_eV": 0.33, "spin_orbit_coupling_included": true, "bare_ionisation_energy_eV": 4.94, "bare_electron_affinity_eV": 4.38}, "film": {"formula": "CuS", "space_group": "P6_3/mmc", "lattice_lengths_A": [3.755, 3.755, 16.253], "face": "(0001)", "cells_in_the_ending": 1, "outer_planes_before_relaxing": "CuS, Cu at 2.3 Å", "on_the_relaxed_bare_face": "each element's outermost atom lies at a depth of 0.0 Å for S and 0.0 Å for Cu", "note": "The lattice lengths are the unstrained crystal's, and the bare levels the strained film's.", "bare_work_function_eV": 5.64}, "fit": "10 cells of CuS(0001) on 5 of InGaAs₂(100), with [14-50] along [02-1], in 122.4 Å² and 240 atoms; the film is strained by +4.1% and −3.7% in the plane and +0.0% along its normal", "values": {"electron_barrier_eV": 0.37, "hole_barrier_eV": 0.19, "work_of_separation_J_per_m2": 0.47, "shortest_distance_across_A": 2.4, "interface_dipole_eV": 0.89}, "standard_errors": {}, "definitions": {"electron_barrier_eV": "The substrate's conduction edge less the Fermi level.", "hole_barrier_eV": "The Fermi level less the substrate's valence edge.", "work_of_separation_J_per_m2": "The energy to part the interface into two relaxed slabs, with the film still strained.", "shortest_distance_across_A": "The shortest distance between an atom of the substrate and one of the film.", "interface_dipole_eV": "How far joining raises the film's levels against the substrate's, from where a common vacuum level puts them."}, "search": ["the learned potential PET-MAD, with D3's dispersion, relaxed 64 placings of 4 pairs of endings, and has a work of separation of 0.55 J/m² for this one", "InGaAs₂ ends, before relaxing and in one cell of its face, in InAs, GaAs at 2.1 Å", "CuS ends, before relaxing and in one cell of its face, in CuS, Cu at 2.3 Å", "InGaAs₂'s indices are on its ordered cell's axes, and its (100) is the (110) face of its parent zincblende"], "other_endings": ["in the same DFT with CuS ending in Cu, S at 0.7 Å, S at 2.8 Å, which ranks 0.34 J/m² behind: electron barrier −0.19 eV, hole barrier 0.75 eV, dipole −0.39 eV and work of separation 0.71 J/m², with a bare work function of 3.80 eV for CuS and Cu–As nearest across (its joined cell's furthest atom, of Cu, moved 0.50 Å; less sure, for charge in r²SCAN's own bands and a negative barrier)", "in the same DFT with InGaAs₂ ending in GaAs, InAs at 2.1 Å and CuS ending in Cu, S at 0.7 Å, S at 2.8 Å, which ranks 0.40 J/m² behind: electron barrier −0.04 eV, hole barrier 0.59 eV, dipole −0.78 eV and work of separation 0.65 J/m², with a bare ionisation energy of 5.18 eV for InGaAs₂, a bare work function of 3.80 eV for CuS and Cu–As nearest across (its joined cell's furthest atom, of Ga, moved 0.66 Å; less sure, for charge in r²SCAN's own bands and a negative barrier)"], "bonding": "shortest distance across 2.40 Å (Cu–As, the film's atom first); contacts within 1.17 times their covalent radii and 0.7 Å of both atoms' shortest: Cu–As 4.1 per nm² at 2.40–2.49 Å, S–In 1.6 per nm² at 2.73–2.74 Å, Cu–In 3.3 per nm² at 2.74–3.09 Å", "structure": {"cell_A": [[-8.257, 5.929, 0.0], [-4.129, -11.858, 0.0], [0.0, 0.0, 53.76]], "symbols": "Ga As In As Ga As In As Ga As In As Ga As In As Ga As In As Ga As In As Ga As In As Ga As In As Ga As In As Ga As In As Ga As In As Ga As In As Ga As In As Ga As In As Ga As In As Ga As In As Ga As In As Ga As In As Ga As In As Ga As In As Ga As In As Ga As In As Ga As In As Ga As In As Ga As In As Ga As In As Ga As In As Ga As In As Ga As In As Ga As In As Cu S S Cu Cu S Cu S S Cu Cu S Cu S S Cu Cu S Cu S S Cu Cu S Cu S S Cu Cu S Cu S S Cu Cu S Cu S S Cu Cu S Cu S S Cu Cu S Cu S S Cu Cu S Cu S S Cu Cu S Cu S S Cu Cu S Cu S S Cu Cu S Cu S S Cu Cu S Cu S S Cu Cu S Cu S S Cu Cu S Cu S S Cu Cu S Cu S S Cu Cu S Cu S S Cu Cu S Cu S S Cu Cu S Cu S S Cu Cu S", "substrate_atoms": 120, "positions_from_the_learned_potential_A": [[-6.2, -3.36, 8.09], [-8.26, -4.46, 7.32], [-8.26, -5.9, 9.56], [-6.19, -1.58, 9.75], [-6.19, -2.98, 11.79], [-8.26, -4.36, 11.73], [-8.26, -5.93, 13.83], [-6.19, -1.6, 13.83], [-6.19, -2.96, 15.89], [-8.26, -4.33, 15.89], [-8.26, -5.93, 17.96], [-6.19, -1.6, 17.96], [-6.19, -2.96, 20.02], [-8.26, -4.33, 20.02], [-8.26, -5.93, 22.09], [-6.19, -1.6, 22.09], [-6.19, -2.96, 24.15], [-8.26, -4.33, 24.15], [-8.25, -5.89, 26.26], [-6.2, -1.58, 26.18], [-6.22, -2.9, 28.24], [-8.24, -4.3, 28.34], [-8.17, -5.94, 30.39], [-6.3, -1.63, 30.32], [-6.2, 2.57, 8.09], [-8.26, 1.47, 7.32], [-8.26, 0.03, 9.56], [-6.19, 4.35, 9.75], [-6.19, 2.94, 11.79], [-8.26, 1.56, 11.73], [-8.26, 0.0, 13.83], [-6.19, 4.33, 13.83], [-6.19, 2.96, 15.89], [-8.26, 1.6, 15.89], [-8.26, 0.0, 17.96], [-6.19, 4.33, 17.96], [-6.19, 2.96, 20.02], [-8.26, 1.6, 20.02], [-8.26, 0.0, 22.09], [-6.19, 4.33, 22.09], [-6.19, 2.96, 24.15], [-8.26, 1.6, 24.15], [-8.27, 0.03, 26.25], [-6.18, 4.36, 26.17], [-6.12, 3.01, 28.21], [-8.22, 1.69, 28.29], [-8.3, 0.02, 30.28], [-6.08, 4.32, 30.24], [-2.07, -3.36, 8.09], [-4.13, -4.46, 7.32], [-4.13, -5.9, 9.56], [-2.07, -1.58, 9.75], [-2.06, -2.98, 11.79], [-4.13, -4.36, 11.73], [-4.13, -5.93, 13.83], [-2.06, -1.6, 13.83], [-2.06, -2.96, 15.89], [-4.13, -4.33, 15.89], [-4.13, -5.93, 17.96], [-2.06, -1.6, 17.96], [-2.06, -2.96, 20.02], [-4.13, -4.33, 20.02], [-4.13, -5.93, 22.09], [-2.06, -1.6, 22.09], [-2.06, -2.96, 24.15], [-4.13, -4.33, 24.15], [-4.14, -5.9, 26.27], [-2.07, -1.59, 26.18], [-2.05, -2.95, 28.22], [-4.17, -4.27, 28.35], [-4.23, -6.06, 30.26], [-2.1, -1.7, 30.29], [-6.2, -9.29, 8.09], [-4.13, 1.47, 7.32], [-4.13, 0.03, 9.56], [-6.19, -7.51, 9.75], [-6.19, -8.91, 11.79], [-4.13, 1.56, 11.73], [-4.13, 0.0, 13.83], [-6.19, -7.53, 13.83], [-6.19, -8.89, 15.89], [-4.13, 1.6, 15.89], [-4.13, 0.0, 17.96], [-6.19, -7.53, 17.96], [-6.19, -8.89, 20.02], [-4.13, 1.6, 20.02], [-4.13, 0.0, 22.09], [-6.19, -7.53, 22.09], [-6.19, -8.89, 24.15], [-4.13, 1.6, 24.15], [-4.13, 0.01, 26.24], [-6.2, -7.52, 26.19], [-6.23, -8.87, 28.24], [-4.13, 1.58, 28.33], [-4.15, -0.13, 30.33], [-6.21, -7.71, 30.36], [-10.33, -3.36, 8.09], [-4.13, -10.39, 7.32], [-4.13, -11.83, 9.56], [-10.32, -1.58, 9.75], [-10.32, -2.98, 11.79], [-4.13, -10.29, 11.73], [0.0, 0.0, 13.83], [-10.32, -1.6, 13.83], [-10.32, -2.96, 15.89], [-4.13, -10.26, 15.89], [0.0, 0.0, 17.96], [-10.32, -1.6, 17.96], [-10.32, -2.96, 20.02], [-4.13, -10.26, 20.02], [0.0, 0.0, 22.09], [-10.32, -1.6, 22.09], [-10.32, -2.96, 24.15], [-4.13, -10.26, 24.15], [-4.13, -11.83, 26.24], [-10.33, -1.58, 26.19], [-10.31, -2.94, 28.25], [-4.14, -10.2, 28.31], [-8.24, 5.7, 30.08], [-10.34, -1.56, 30.24], [-6.27, 1.44, 46.44], [-7.01, -0.6, 46.25], [-7.04, -0.68, 44.07], [-8.61, 0.84, 43.38], [-6.44, 1.17, 41.08], [-8.59, 0.84, 41.08], [-8.64, 0.8, 38.75], [-7.08, -0.72, 38.06], [-7.06, -0.71, 35.97], [-6.35, 1.31, 35.18], [-8.39, 0.97, 32.87], [-6.26, 1.45, 32.9], [-1.73, -3.3, 46.44], [-2.47, -5.35, 46.25], [-2.5, -5.42, 44.07], [-4.07, -3.9, 43.38], [-1.9, -3.58, 41.08], [-4.05, -3.91, 41.08], [-4.09, -3.94, 38.75], [-2.54, -5.47, 38.06], [-2.53, -5.47, 35.96], [-1.77, -3.45, 35.28], [-3.77, -3.76, 32.94], [-1.63, -3.38, 33.05], [-7.1, 5.0, 46.44], [-7.84, 2.95, 46.25], [-7.87, 2.88, 44.07], [-1.18, -1.53, 43.38], [-7.27, 4.72, 41.08], [-1.16, -1.53, 41.08], [-1.2, -1.57, 38.75], [-7.9, 2.84, 38.06], [-7.88, 2.84, 35.96], [-7.2, 4.9, 35.32], [-1.15, -1.27, 32.53], [-7.28, 5.03, 33.1], [-8.34, -4.49, 46.44], [-9.08, -6.53, 46.25], [-9.11, -6.6, 44.07], [-10.67, -5.09, 43.38], [-8.5, -4.76, 41.08], [-10.66, -5.09, 41.08], [-10.7, -5.12, 38.75], [-9.14, -6.65, 38.06], [-9.17, -6.64, 35.96], [-8.41, -4.63, 35.18], [-10.47, -4.84, 32.89], [-8.26, -4.57, 32.69], [-5.45, -2.12, 46.44], [-6.19, -4.16, 46.25], [-6.22, -4.23, 44.07], [-7.78, -2.72, 43.38], [-5.61, -2.39, 41.08], [-7.77, -2.72, 41.08], [-7.81, -2.75, 38.75], [-6.25, -4.28, 38.06], [-6.26, -4.28, 35.93], [-5.49, -2.23, 35.36], [-7.29, -2.55, 32.36], [-5.26, -2.19, 33.15], [-2.56, 0.26, 46.44], [-3.3, -1.79, 46.25], [-3.33, -1.86, 44.07], [-4.89, -0.34, 43.38], [-2.72, -0.02, 41.08], [-4.88, -0.35, 41.08], [-4.92, -0.38, 38.75], [-3.36, -1.91, 38.06], [-3.31, -1.88, 35.96], [-2.65, 0.17, 35.17], [-4.67, -0.06, 33.02], [-2.55, 0.47, 32.89], [-3.79, -9.23, 46.44], [-4.54, -11.28, 46.25], [-4.57, -11.35, 44.07], [-6.13, -9.83, 43.38], [-3.96, -9.51, 41.08], [-6.11, -9.83, 41.08], [-6.16, -9.87, 38.75], [-4.6, -11.39, 38.06], [-4.63, -11.36, 35.96], [-3.87, -9.36, 35.18], [-6.08, -9.26, 32.28], [-3.91, -9.35, 32.93], [-9.16, -0.93, 46.44], [-9.9, -2.98, 46.25], [-9.93, -3.05, 44.07], [-3.24, -7.46, 43.38], [-9.33, -1.21, 41.08], [-3.22, -7.46, 41.08], [-3.27, -7.5, 38.75], [-9.97, -3.09, 38.06], [-9.96, -3.1, 35.93], [-9.22, -1.06, 35.29], [-2.77, -7.52, 32.57], [-8.93, -1.13, 33.08], [-7.51, -8.05, 46.44], [-4.12, 1.77, 46.25], [-4.15, 1.7, 44.07], [-5.72, 3.21, 43.38], [-7.68, -8.32, 41.08], [-5.7, 3.21, 41.08], [-5.75, 3.18, 38.75], [-4.19, 1.65, 38.06], [-4.2, 1.66, 35.96], [-7.59, -8.16, 35.34], [-5.73, 3.56, 32.48], [-7.74, -8.06, 33.15], [-4.62, -5.67, 46.44], [-5.36, -7.72, 46.25], [-5.39, -7.79, 44.07], [-6.96, -6.27, 43.38], [-4.79, -5.95, 41.08], [-6.94, -6.28, 41.08], [-6.98, -6.31, 38.75], [-5.43, -7.84, 38.06], [-5.42, -7.84, 35.95], [-4.7, -5.79, 35.27], [-6.66, -6.12, 33.09], [-4.44, -5.84, 32.92]], "relaxed_positions_A": [[-6.2, -3.36, 8.09], [-8.26, -4.46, 7.32], [-8.26, -5.9, 9.56], [-6.19, -1.58, 9.75], [-6.19, -2.98, 11.79], [-8.26, -4.36, 11.73], [-8.26, -5.93, 13.83], [-6.19, -1.6, 13.83], [-6.19, -2.96, 15.89], [-8.26, -4.33, 15.89], [-8.26, -5.93, 17.96], [-6.19, -1.6, 17.96], [-6.19, -2.96, 20.02], [-8.26, -4.33, 20.02], [-8.26, -5.93, 22.09], [-6.19, -1.6, 22.09], [-6.19, -2.96, 24.15], [-8.26, -4.33, 24.15], [-8.25, -5.9, 26.25], [-6.2, -1.57, 26.17], [-6.25, -2.91, 28.22], [-8.26, -4.31, 28.35], [-8.17, -5.98, 30.39], [-6.34, -1.63, 30.29], [-6.2, 2.57, 8.09], [-8.26, 1.47, 7.32], [-8.26, 0.03, 9.56], [-6.19, 4.35, 9.75], [-6.19, 2.94, 11.79], [-8.26, 1.56, 11.73], [-8.26, 0.0, 13.83], [-6.19, 4.33, 13.83], [-6.19, 2.96, 15.89], [-8.26, 1.6, 15.89], [-8.26, 0.0, 17.96], [-6.19, 4.33, 17.96], [-6.19, 2.96, 20.02], [-8.26, 1.6, 20.02], [-8.26, 0.0, 22.09], [-6.19, 4.33, 22.09], [-6.19, 2.96, 24.15], [-8.26, 1.6, 24.15], [-8.26, 0.03, 26.25], [-6.18, 4.36, 26.15], [-6.12, 3.01, 28.18], [-8.22, 1.7, 28.28], [-8.31, 0.04, 30.27], [-6.1, 4.3, 30.23], [-2.07, -3.36, 8.09], [-4.13, -4.46, 7.32], [-4.13, -5.9, 9.56], [-2.07, -1.58, 9.75], [-2.06, -2.98, 11.79], [-4.13, -4.36, 11.73], [-4.13, -5.93, 13.83], [-2.06, -1.6, 13.83], [-2.06, -2.96, 15.89], [-4.13, -4.33, 15.89], [-4.13, -5.93, 17.96], [-2.06, -1.6, 17.96], [-2.06, -2.96, 20.02], [-4.13, -4.33, 20.02], [-4.13, -5.93, 22.09], [-2.06, -1.6, 22.09], [-2.06, -2.96, 24.15], [-4.13, -4.33, 24.15], [-4.14, -5.9, 26.26], [-2.07, -1.59, 26.18], [-2.06, -2.94, 28.24], [-4.18, -4.26, 28.34], [-4.25, -6.06, 30.23], [-2.1, -1.64, 30.28], [-6.2, -9.29, 8.09], [-4.13, 1.47, 7.32], [-4.13, 0.03, 9.56], [-6.19, -7.51, 9.75], [-6.19, -8.91, 11.79], [-4.13, 1.56, 11.73], [-4.13, 0.0, 13.83], [-6.19, -7.53, 13.83], [-6.19, -8.89, 15.89], [-4.13, 1.6, 15.89], [-4.13, 0.0, 17.96], [-6.19, -7.53, 17.96], [-6.19, -8.89, 20.02], [-4.13, 1.6, 20.02], [-4.13, 0.0, 22.09], [-6.19, -7.53, 22.09], [-6.19, -8.89, 24.15], [-4.13, 1.6, 24.15], [-4.13, 0.01, 26.23], [-6.2, -7.51, 26.18], [-6.24, -8.88, 28.22], [-4.14, 1.58, 28.33], [-4.2, -0.15, 30.32], [-6.2, -7.74, 30.35], [-10.33, -3.36, 8.09], [-4.13, -10.39, 7.32], [-4.13, -11.83, 9.56], [-10.32, -1.58, 9.75], [-10.32, -2.98, 11.79], [-4.13, -10.29, 11.73], [0.0, 0.0, 13.83], [-10.32, -1.6, 13.83], [-10.32, -2.96, 15.89], [-4.13, -10.26, 15.89], [0.0, 0.0, 17.96], [-10.32, -1.6, 17.96], [-10.32, -2.96, 20.02], [-4.13, -10.26, 20.02], [0.0, 0.0, 22.09], [-10.32, -1.6, 22.09], [-10.32, -2.96, 24.15], [-4.13, -10.26, 24.15], [-4.14, -11.84, 26.24], [-10.32, -1.58, 26.19], [-10.32, -2.94, 28.25], [-4.14, -10.19, 28.29], [-8.22, 5.74, 30.08], [-10.36, -1.54, 30.24], [-6.25, 1.45, 46.46], [-7.0, -0.6, 46.27], [-7.03, -0.67, 44.09], [-8.59, 0.85, 43.4], [-6.42, 1.17, 41.1], [-8.57, 0.84, 41.1], [-8.62, 0.81, 38.77], [-7.06, -0.72, 38.08], [-7.06, -0.7, 35.99], [-6.33, 1.32, 35.2], [-8.38, 0.98, 32.9], [-6.25, 1.43, 32.92], [-1.71, -3.3, 46.46], [-2.45, -5.34, 46.27], [-2.48, -5.42, 44.09], [-4.05, -3.9, 43.4], [-1.88, -3.57, 41.1], [-4.03, -3.9, 41.1], [-4.08, -3.93, 38.77], [-2.52, -5.46, 38.08], [-2.52, -5.46, 35.98], [-1.77, -3.43, 35.29], [-3.76, -3.79, 32.94], [-1.63, -3.4, 33.06], [-7.08, 5.0, 46.46], [-7.82, 2.96, 46.27], [-7.85, 2.89, 44.09], [-1.16, -1.53, 43.4], [-7.25, 4.73, 41.1], [-1.14, -1.53, 41.1], [-1.19, -1.56, 38.77], [-7.89, 2.84, 38.08], [-7.88, 2.84, 35.99], [-7.19, 4.89, 35.32], [-1.14, -1.28, 32.52], [-7.28, 5.03, 33.11], [-8.32, -4.48, 46.46], [-9.06, -6.53, 46.27], [-9.09, -6.6, 44.09], [-10.65, -5.08, 43.4], [-8.49, -4.76, 41.1], [-10.64, -5.09, 41.1], [-10.68, -5.12, 38.77], [-9.12, -6.65, 38.08], [-9.15, -6.65, 35.98], [-8.4, -4.65, 35.18], [-10.47, -4.82, 32.92], [-8.26, -4.55, 32.73], [-5.43, -2.11, 46.46], [-6.17, -4.16, 46.27], [-6.2, -4.23, 44.09], [-7.76, -2.71, 43.4], [-5.6, -2.39, 41.1], [-7.75, -2.72, 41.1], [-7.79, -2.75, 38.77], [-6.23, -4.28, 38.08], [-6.25, -4.28, 35.96], [-5.49, -2.23, 35.36], [-7.26, -2.54, 32.38], [-5.22, -2.19, 33.16], [-2.54, 0.26, 46.46], [-3.28, -1.79, 46.27], [-3.31, -1.86, 44.09], [-4.87, -0.34, 43.4], [-2.71, -0.02, 41.1], [-4.86, -0.34, 41.1], [-4.9, -0.38, 38.77], [-3.34, -1.9, 38.08], [-3.32, -1.88, 35.98], [-2.63, 0.16, 35.19], [-4.65, -0.05, 33.02], [-2.53, 0.47, 32.94], [-3.78, -9.23, 46.46], [-4.52, -11.27, 46.27], [-4.55, -11.34, 44.09], [-6.11, -9.83, 43.4], [-3.94, -9.5, 41.1], [-6.1, -9.83, 41.1], [-6.14, -9.86, 38.77], [-4.58, -11.39, 38.08], [-4.61, -11.37, 35.98], [-3.87, -9.35, 35.2], [-6.08, -9.27, 32.31], [-3.91, -9.35, 32.94], [-9.14, -0.93, 46.46], [-9.89, -2.97, 46.27], [-9.92, -3.04, 44.09], [-3.22, -7.45, 43.4], [-9.31, -1.2, 41.1], [-3.21, -7.46, 41.1], [-3.25, -7.49, 38.77], [-9.95, -3.09, 38.08], [-9.96, -3.1, 35.96], [-9.21, -1.07, 35.31], [-2.75, -7.53, 32.61], [-8.91, -1.12, 33.1], [-7.49, -8.04, 46.46], [-4.11, 1.77, 46.27], [-4.14, 1.7, 44.09], [-5.7, 3.22, 43.4], [-7.66, -8.32, 41.1], [-5.68, 3.21, 41.1], [-5.73, 3.18, 38.77], [-4.17, 1.65, 38.08], [-4.19, 1.65, 35.98], [-7.58, -8.17, 35.34], [-5.74, 3.55, 32.48], [-7.76, -8.07, 33.15], [-4.6, -5.67, 46.46], [-5.34, -7.72, 46.27], [-5.37, -7.79, 44.09], [-6.94, -6.27, 43.4], [-4.77, -5.94, 41.1], [-6.92, -6.27, 41.1], [-6.97, -6.31, 38.77], [-5.41, -7.83, 38.08], [-5.42, -7.84, 35.98], [-4.69, -5.8, 35.27], [-6.67, -6.12, 33.09], [-4.44, -5.87, 32.95]], "largest_force_eV_per_A": 0.038}, "notes_on_the_results": {"warnings": ["The pairs of endings don't all have the same shares of the elements at their interfaces. Between those that differ, the true order depends on the elements' chemical potentials, which the ranking leaves out.", "The comparison with measurements ranked the pairs of endings by their works of separation less the learned potential's costs of cutting their faces, and wasn't repeated with this ranking."]}, "run_times": ["structure search with the learned potential PET-MAD and D3 (240 atoms): 724 s on 16 vCPUs (AMD EPYC).", "r²SCAN+rVV10 potentials and edges of a bulk crystal in our DFT code (4 atoms): 6 s on 16 vCPUs (AMD EPYC).", "HSE06 band edges of a bulk crystal in our DFT code (4 atoms): 7 s on 16 vCPUs (AMD EPYC).", "r²SCAN+rVV10 relaxation of a slab in our DFT code, 7 runs (120 to 240 atoms): 88 to 2,401 s each on 16 vCPUs (AMD EPYC, Intel Xeon).", "r²SCAN+rVV10 single point of a slab in our DFT code, 3 runs (240 atoms): 459 to 509 s each on 60 vCPUs (AMD EPYC, Intel Xeon).", "r²SCAN+rVV10 single point of a slab in our DFT code, 4 runs (120 atoms): 263 to 541 s each on 16 vCPUs (AMD EPYC, Intel Xeon).", "r²SCAN+rVV10 single points of two or three slabs that differ in their far faces, for the ranking, in our DFT code (12 to 24 atoms): 97 s on 16 vCPUs (Intel Xeon).", "HSE06 band edges of InGaAs₂, at listed points and over the zone, in our DFT code (4 atoms): 11 s on 16 vCPUs (Intel Xeon)."]}